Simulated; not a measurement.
{"series": "Local modes of Zr_Hf–N_i in monoclinic HfO₂, by charge", "what_changes": "the charge", "about": "These values are gathered from the members' own records, and the series may have further members that aren't given here. A pair of members is compared in the methods that have both. The methods disagree on it if two put it in opposite orders, each by more than any stated margin, and it's otherwise too close to tell if one is within that margin. Signs are counted likewise. A percentage is null where the mean size is within the margin. Agreement between methods doesn't show that they're right.", "quantities": [{"quantity": "the harmonic wavenumber of the highest local vibrational mode of the defect's light atoms and their neighbours, in cm⁻¹", "methods_and_checks": ["Plane-wave PAW DFT in VASP, by finite displacements, in cells of 64 to 224 sites. Each method relaxes the defect itself, on one fixed lattice. A mode counts as local only outside the host's phonon bands, so a defect with none may still vibrate faster than one whose mode lies in a gap between them. Another method's value is for the mode that is highest in r²SCAN, though it may not be that method's own highest. It's r²SCAN's value times their ratio, which may be from a smaller cell or fewer k-points. A small v is a vacancy. For modes of heavier atoms, r²SCAN passed a check against 45 measured lines in semiconductors, with none in an oxide. It found no mode for one. Its harmonic values of the rest were 2.0% off on average and 9% at worst, and its changes between defects in one host were 8% off, with the right sign in 269 of the 270 that were over 3%. HSE06 was about 2% off, and PBEsol and RPBE 3 to 4% too low."], "members": [{"member": "-1", "note": "In r²SCAN it lies 7% above the host's phonon bands. The light atom with the largest share is N (50%), which is nearest to O at 1.50 Å and Hf at 2.11 Å.", "r²SCAN": 877.0, "HSE06": 931.0, "PBEsol": 878.0, "RPBE": 852.0}, {"member": "+1", "note": "In r²SCAN it lies 7% above the host's phonon bands. The light atom with the largest share is N (50%), which is nearest to O at 1.46 Å and O at 1.51 Å.", "r²SCAN": 878.0, "HSE06": 950.0, "PBEsol": 872.0, "RPBE": 847.0}, {"member": "+2", "note": "In r²SCAN it lies 33% above the host's phonon bands. The light atom with the largest share is N (63%), which is nearest to O at 1.36 Å and O at 1.38 Å.", "r²SCAN": 1093.0, "HSE06": 1171.0, "PBEsol": 1077.0, "RPBE": 1060.0}, {"member": "+3", "note": "In r²SCAN it lies 25% above the host's phonon bands. The light atom with the largest share is N (72%), which is nearest to O at 1.39 Å and O at 1.43 Å. Its form may be metastable in r²SCAN.", "r²SCAN": 1029.0, "HSE06": 1078.0, "PBEsol": 1008.0, "RPBE": 998.0}], "agreement": {"margin": 10.0, "all methods": {"on_each_member's_sign": {"agree": 4, "disagree": 0}, "on_each_pair's_order": {"agree": 5, "disagree": 0, "too_close_to_tell": 1}}, "HSE06 against r²SCAN": {"on_each_member's_sign": {"agree": 4, "disagree": 0}, "on_each_pair's_order": {"agree": 5, "disagree": 0, "too_close_to_tell": 1}, "mean_difference": 63.2, "mean_absolute_difference_as_percent_of_the_mean_size": 6.5, "mean_absolute_difference_in_changes_between_members_as_percent_of_their_mean_size": 13.1}, "PBEsol against r²SCAN": {"on_each_member's_sign": {"agree": 4, "disagree": 0}, "on_each_pair's_order": {"agree": 5, "disagree": 0, "too_close_to_tell": 1}, "mean_difference": -10.5, "mean_absolute_difference_as_percent_of_the_mean_size": 1.1, "mean_absolute_difference_in_changes_between_members_as_percent_of_their_mean_size": 9.5}, "RPBE against r²SCAN": {"on_each_member's_sign": {"agree": 4, "disagree": 0}, "on_each_pair's_order": {"agree": 5, "disagree": 0, "too_close_to_tell": 1}, "mean_difference": -30.0, "mean_absolute_difference_as_percent_of_the_mean_size": 3.1, "mean_absolute_difference_in_changes_between_members_as_percent_of_their_mean_size": 3.0}}}]}